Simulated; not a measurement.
{"material": "R-3m Sb(0001) on P6₃mc CdSe(0001)A", "family": "metals on semiconductors and insulators", "design": {"substrate": "CdSe", "film": "Sb", "fit": 1}, "method": "One abrupt interface between two stoichiometric slabs in vacuum, at 0 K, with the film strained to the substrate. Indices are on the axes of each space group's standard setting. Each crystal was relaxed beforehand in r²SCAN+rVV10 in VASP. The learned potential PET-MAD ranked its faces and endings, and with D3 chose the arrangement, and but for magnetic metals and some other magnets set the film's thinning and inner displacements and each slab's far face, which DFT holds as they are. r²SCAN+rVV10 in our DFT code (PAW, 480 eV, dipole correction) relaxed up to 6 Å on each side of the interface, and the same atoms of each slab alone, for up to three pairs of endings. The values are those of the pair with the highest work of separation less the cost of its two cuts, which is the potential's less what the bare slabs gain in DFT. Band edges are those of the unstrained bulk crystals in HSE06, plus any spin–orbit shift from r²SCAN in VASP, lined up by the atoms' potentials in each slab's middle, and followed to the interface along any field there.", "check_against_measurements": {"summary": "The barriers were compared with published measurements on 249 pairs, whatever face was measured and with a pair's two barriers related by its measured gap, and were 0.45 eV off for electrons and 0.53 for holes (root mean square), with the largest misses on wide gaps. Their differences between two substrates under one metal beat predicting none, though for electrons only narrowly without the gaps of over 5 eV, but those between two metals on one substrate didn't: they were 0.44 eV off against 0.38, though 70% of those measured at 0.2 eV or more had the right sign. The works were compared with those of 62 pairs, mostly from liquid drops on ceramics or glass and then raised by 28% (the median by which the solid metals' calculated surface energies exceed their liquids' measured surface tensions), and were 0.76 J/m² too high on average, most of all on nitrides, SiC and diamond, and their differences were worse than predicting none (1.04 against 0.54 J/m²). The dipole is unchecked. Where two metals' barriers were calculated to differ by 0.65 eV or more, the measured difference was typically a third of that, so a ranking of metals is the calculation's, and may not hold in real contacts. The 25 electron barriers that were calculated at 0.6 eV or less, with 1.5 eV or more for holes, were 0.5 eV too low on average. About a fifth of the library was added after this comparison: most of its magnets, ordered alloys and semimetals, every crystal of over 24 atoms, and those with Pr, Nd or a noble gas. Eleven electron barriers with those metals, seven of them Cr's, were then 0.77 eV off, or 0.43 without Cr on BN, which was 2.2 eV too low. Three more were stopped unfinished.", "properties": {"electron barrier": {"bar": "missed, with an error in a change of substrate of 0.63 eV, against a bar of 0.40 and 1.31 for predicting no change", "least_change_taken_as_resolved": "0.65 eV"}, "hole barrier": {"bar": "missed, with an error in a change of substrate of 0.80 eV, against a bar of 0.40 and 1.71 for predicting no change", "least_change_taken_as_resolved": "0.8 eV"}}, "failed": {"a barrier's change between two metals on one substrate": "an error of 0.44 eV, against a bar of 0.40 and 0.38 for predicting no change", "work of separation": "an error in a change of 1.04 J/m², against a bar of 0.45 and 0.54 for predicting no change"}}, "known_limit": "Against measurements of liquid metals on crystals with a gap, this method's works of separation did worse than predicting no change. They are those of ideal, clean faces, and can be many times the measured ones, above all on diamond, SiC and nitrides.", "warnings": ["Nothing tests how far the two crystals would react in time, or whether this interface could be grown. Other faces, endings or oxygen contents can give very different values."], "caution": "Some of these results are doubtful; see the notes after them.", "substrate": {"formula": "CdSe", "space_group": "P6_3mc", "lattice_lengths_A": [4.328, 4.328, 7.049], "face": "(0001)A", "cells_in_the_ending": 4, "outer_planes_before_relaxing": "Cd₃, Se₄ at 0.9 Å", "on_the_relaxed_bare_face": "each element's outermost atom lies at a depth of 0.0 Å for Se and 0.0 Å for Cd", "hse06_gap_eV": 1.46, "r2scan_rvv10_gap_without_spin_orbit_coupling_eV": 1.08, "spin_orbit_coupling_included": true, "bare_ionisation_energy_eV": 5.75, "bare_electron_affinity_eV": 4.29}, "film": {"formula": "Sb", "space_group": "R-3m", "lattice_lengths_A": [4.33, 4.33, 11.337], "face": "(0001)", "cells_in_the_ending": 1, "outer_planes_before_relaxing": "Sb, Sb at 1.5 Å", "note": "The lattice lengths are the unstrained crystal's, and the bare levels the strained film's.", "bare_work_function_eV": 4.25}, "fit": "4 cells of Sb(0001) on 4 of CdSe(0001)A, with [2-1-10] along [11-20], in 64.9 Å² and 88 atoms; the film is strained by +0.0% and +0.0% in the plane and +0.1% along its normal", "values": {"electron_barrier_eV": 0.52, "hole_barrier_eV": 0.93, "work_of_separation_J_per_m2": 0.42, "shortest_distance_across_A": 3.05, "interface_dipole_eV": -0.56}, "standard_errors": {}, "definitions": {"electron_barrier_eV": "The substrate's conduction edge less the Fermi level.", "hole_barrier_eV": "The Fermi level less the substrate's valence edge.", "work_of_separation_J_per_m2": "The energy to part the interface into two relaxed slabs, with the film still strained.", "shortest_distance_across_A": "The shortest distance between an atom of the substrate and one of the film.", "interface_dipole_eV": "How far joining raises the film's levels against the substrate's, from where a common vacuum level puts them."}, "search": ["the learned potential PET-MAD, with D3's dispersion, relaxed 32 placings of 2 pairs of endings, and has a work of separation of 0.47 J/m² for this one", "CdSe(0001)A is made neutral by a partly filled outer plane, and ends, before relaxing and in 4 cells of its face, in Cd₃, Se₄ at 0.9 Å", "Sb ends, before relaxing and in one cell of its face, in Sb, Sb at 1.5 Å"], "other_endings": ["in the same DFT with CdSe ending in Se, Cd₄ at 2.7 Å, which ranks 0.29 J/m² behind: electron barrier 0.08 eV, hole barrier 1.38 eV, dipole −0.57 eV and work of separation 0.42 J/m², with a bare ionisation energy of 6.20 eV for CdSe and Sb–Se nearest across (its joined cell's furthest atom, of Se, moved 2.70 Å; less sure, for charge in r²SCAN's own bands, a rearranged joined cell and a rearranged bare slab)"], "bonding": "shortest distance across 3.05 Å (Sb–Cd, the film's atom first); contacts within 1.17 times their covalent radii and 0.7 Å of both atoms' shortest: Sb–Cd 4.6 per nm² at 3.05 Å", "structure": {"cell_A": [[8.657, 0.0, 0.0], [-4.328, 7.497, 0.0], [0.0, 0.0, 51.84]], "symbols": "Cd Se Se Se Se Cd Cd Cd Cd Se Se Se Se Cd Cd Cd Cd Se Se Se Se Cd Cd Cd Cd Se Se Se Se Cd Cd Cd Cd Se Se Se Se Cd Cd Cd Cd Se Se Se Se Cd Cd Cd Cd Se Se Se Se Cd Cd Cd Sb Sb Sb Sb Sb Sb Sb Sb Sb Sb Sb Sb Sb Sb Sb Sb Sb Sb Sb Sb Sb Sb Sb Sb Sb Sb Sb Sb Sb Sb Sb Sb", "substrate_atoms": 56, "positions_from_the_learned_potential_A": [[6.49, 3.73, 6.79], [6.5, 1.34, 7.82], [4.42, 4.94, 7.82], [2.17, 1.25, 7.58], [-0.09, 4.95, 7.81], [2.17, 6.24, 8.48], [4.15, 2.38, 8.79], [-2.16, 6.46, 8.79], [0.19, 2.4, 8.79], [2.16, 6.25, 11.2], [4.32, 2.49, 11.41], [-2.16, 6.26, 11.41], [0.01, 2.49, 11.41], [6.49, 1.25, 12.21], [4.33, 5.0, 12.21], [2.16, 1.25, 12.21], [0.0, 5.0, 12.21], [6.49, 1.25, 14.87], [4.33, 5.0, 14.87], [2.16, 1.25, 14.87], [0.0, 5.0, 14.87], [2.16, 6.25, 15.74], [4.33, 2.5, 15.74], [-2.16, 6.25, 15.74], [0.0, 2.5, 15.74], [2.16, 6.25, 18.39], [4.33, 2.5, 18.39], [-2.16, 6.25, 18.39], [0.0, 2.5, 18.39], [6.49, 1.25, 19.26], [4.33, 5.0, 19.26], [2.16, 1.25, 19.26], [0.0, 5.0, 19.26], [6.49, 1.25, 21.91], [4.33, 5.0, 21.91], [2.16, 1.25, 21.91], [0.0, 5.0, 21.91], [2.16, 6.25, 22.79], [4.33, 2.5, 22.79], [-2.16, 6.25, 22.79], [0.0, 2.5, 22.79], [2.16, 6.24, 25.4], [4.35, 2.5, 25.45], [-2.17, 6.21, 25.45], [-0.02, 2.5, 25.45], [6.49, 1.19, 26.34], [4.29, 5.01, 26.34], [2.16, 1.24, 26.24], [0.04, 5.01, 26.35], [6.49, 0.97, 28.98], [4.1, 5.12, 28.98], [2.17, 1.24, 28.91], [0.23, 5.12, 28.99], [4.48, 2.57, 29.16], [-2.17, 6.07, 29.16], [-0.15, 2.58, 29.16], [4.33, 7.47, 45.05], [-2.16, 6.22, 43.55], [2.17, 1.22, 41.23], [0.01, 7.46, 39.74], [-2.16, 6.21, 37.47], [2.17, 1.22, 35.98], [4.29, 7.44, 33.62], [-2.15, 6.22, 32.22], [2.17, 3.72, 45.05], [4.33, 2.47, 43.55], [4.34, 4.97, 41.23], [6.5, 3.72, 39.74], [4.34, 2.47, 37.47], [4.33, 4.97, 35.98], [2.17, 3.78, 33.62], [4.34, 2.47, 32.22], [0.0, 7.47, 45.05], [2.17, 6.22, 43.55], [6.5, 1.22, 41.23], [4.34, 7.46, 39.74], [2.17, 6.21, 37.47], [6.5, 1.21, 35.98], [0.06, 7.44, 33.62], [2.17, 6.22, 31.96], [6.5, 3.72, 45.05], [0.01, 2.47, 43.55], [0.01, 4.97, 41.23], [2.17, 3.72, 39.74], [0.01, 2.47, 37.47], [0.01, 4.97, 35.98], [6.5, 3.72, 33.68], [0.01, 2.47, 32.22]], "relaxed_positions_A": [[6.49, 3.73, 6.79], [6.5, 1.34, 7.82], [4.42, 4.94, 7.82], [2.17, 1.25, 7.58], [-0.09, 4.95, 7.81], [2.17, 6.24, 8.48], [4.15, 2.38, 8.79], [-2.16, 6.46, 8.79], [0.19, 2.4, 8.79], [2.16, 6.25, 11.2], [4.32, 2.49, 11.41], [-2.16, 6.26, 11.41], [0.01, 2.49, 11.41], [6.49, 1.25, 12.21], [4.33, 5.0, 12.21], [2.16, 1.25, 12.21], [0.0, 5.0, 12.21], [6.49, 1.25, 14.87], [4.33, 5.0, 14.87], [2.16, 1.25, 14.87], [0.0, 5.0, 14.87], [2.16, 6.25, 15.74], [4.33, 2.5, 15.74], [-2.16, 6.25, 15.74], [0.0, 2.5, 15.74], [2.16, 6.25, 18.39], [4.33, 2.5, 18.39], [-2.16, 6.25, 18.39], [0.0, 2.5, 18.39], [6.49, 1.25, 19.26], [4.33, 5.0, 19.26], [2.16, 1.25, 19.26], [0.0, 5.0, 19.26], [6.49, 1.25, 21.91], [4.33, 5.0, 21.91], [2.16, 1.25, 21.91], [0.0, 5.0, 21.91], [2.16, 6.25, 22.79], [4.33, 2.5, 22.79], [-2.16, 6.25, 22.79], [0.0, 2.5, 22.79], [2.16, 6.24, 25.39], [4.35, 2.51, 25.44], [-2.17, 6.22, 25.44], [-0.02, 2.5, 25.44], [6.49, 1.2, 26.34], [4.28, 5.01, 26.35], [2.16, 1.24, 26.25], [0.03, 5.01, 26.35], [6.5, 0.97, 28.98], [4.1, 5.12, 28.98], [2.17, 1.24, 28.92], [0.23, 5.11, 28.98], [4.48, 2.57, 29.17], [-2.16, 6.06, 29.17], [-0.14, 2.57, 29.17], [4.3, 7.49, 45.07], [-2.19, 6.24, 43.57], [2.14, 1.24, 41.25], [-0.02, 7.49, 39.76], [-2.18, 6.24, 37.49], [2.16, 1.23, 35.96], [4.28, 7.43, 33.65], [-2.14, 6.22, 32.22], [2.14, 3.74, 45.07], [4.31, 2.49, 43.57], [4.31, 4.99, 41.25], [6.47, 3.74, 39.76], [4.31, 2.49, 37.49], [4.32, 4.98, 35.98], [2.18, 3.79, 33.65], [4.35, 2.46, 32.22], [-0.02, 7.49, 45.07], [2.14, 6.24, 43.57], [6.47, 1.24, 41.25], [4.31, 7.49, 39.76], [2.14, 6.24, 37.49], [6.49, 1.23, 35.98], [0.07, 7.44, 33.65], [2.18, 6.21, 31.97], [6.47, 3.74, 45.07], [-0.02, 2.49, 43.57], [-0.02, 4.99, 41.25], [2.14, 3.74, 39.76], [-0.02, 2.49, 37.49], [-0.0, 4.97, 35.98], [6.5, 3.72, 33.71], [0.02, 2.46, 32.22]], "largest_force_eV_per_A": 0.032}, "notes_on_the_results": {"warnings": ["Alone, the slab of CdSe carries a field, by which its bare levels were moved 0.18 eV.", "CdSe's bare levels, and so the dipole, are those of its partly filled plane, and may be far from a real surface's. So may the line-up, where the crystals hardly bond.", "Sb has few states at its Fermi level, which its faces, strain or doping can therefore move, and it's calculated without spin–orbit coupling."]}, "run_times": ["structure search with the learned potential PET-MAD and D3 (88 atoms): 181 s on 16 vCPUs (AMD EPYC).", "r²SCAN+rVV10 potentials and edges of a bulk crystal in our DFT code (4 atoms): 6 s on 16 vCPUs (AMD EPYC).", "HSE06 band edges of a bulk crystal in our DFT code (4 atoms): 26 s on 16 vCPUs (Intel Xeon).", "r²SCAN+rVV10 relaxation of a slab in our DFT code, 5 runs (32 to 88 atoms): 32 to 300 s each on 16 vCPUs (AMD EPYC).", "r²SCAN+rVV10 single point of a slab in our DFT code, 2 runs (88 atoms): 404 to 468 s each on 60 vCPUs (AMD EPYC, Intel Xeon).", "r²SCAN+rVV10 single point of a slab in our DFT code, 3 runs (32 to 56 atoms): 94 to 434 s each on 16 vCPUs (AMD EPYC, Intel Xeon)."]}